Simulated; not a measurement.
{"formula": "FrRbO2", "space_group": "C2/c", "property": "orbital make-up of the electronic states", "method": {"name": "r²SCAN+rVV10, with Löwdin's projections of the states", "program": "our DFT code", "known_error": "In our tests on 61 crystals, our DFT code and VASP agreed within 0.05 eV on a centre and 1 point on a share nine times in ten, but another choice of orbitals often changes a share by 10 to 60% of itself, and typically moves a centre by 0.1 eV, or by 0.3 for an early metal's d and 0.7 for a metal's p."}, "notes": ["Our DFT code projects the states on free atoms' orbitals, made orthogonal by Löwdin's method, and our own script averages over energy, so counts and shares are approximate.", "A shell's centre is the mean energy of the middle 80% of its filled states, over all its element's atoms, and its marks are the means around their 10% and 90% points. Its count includes its share of the bonds, so a formally empty shell has one too.", "What a shell has below the lowest energy that is counted, as in the 2s bands of N, O and F, is left out, so its count can be short.", "Energies are from the valence-band top, and states are counted down to −12 eV, or −17 for Rb 4p. A shell may have gaps between its marks, so its centre is a mean and needn't be a level. Weight in a distant band can pull a mark far out, and the centre too.", "The shares of the highest filled and the lowest empty state are means over any states that are degenerate with them. Those within 0.3 eV can differ, since a flatter band nearby can outweigh that state.", "These states are calculated without spin–orbit coupling, which would split Rb 4p.", "The remaining notes are on the crystal's structure and ground state.", "Nearly all the compounds of Fr from which the hull is built are copies of like elements' compounds, so a missing competing phase is likelier than usual.", "The gap in r²SCAN+rVV10 is typically 20 to 30% too narrow, by our tests."], "caution": "Some of these results are doubtful; see the notes after them.", "values": {"filled_shells": {"Rb 4p": {"electrons_per_atom": 6.0, "centre_eV": -11.33, "lower_mark_eV": -11.6, "upper_mark_eV": -11.0}, "O 2p": {"electrons_per_atom": 4.7, "centre_eV": -2.59, "lower_mark_eV": -5.4, "upper_mark_eV": -0.3}}, "shares_within_0.3_eV_of_the_valence_band_top_percent": {"O 2p": 93, "the rest": 7}, "shares_within_0.3_eV_of_the_conduction_band_bottom_percent": {"O 2p": 7, "the rest": 93}, "shares_of_the_highest_filled_state_percent": {"O 2p": 93, "the rest": 7}, "shares_of_the_lowest_empty_state_percent": {"O 2p": 4, "the rest": 96}}, "structure": {"cell": {"a": 7.421, "b": 7.564, "c": 7.086, "beta": 97.88}, "sites": [["Fr", "4e", 0, 0.1034, 0.25], ["Rb", "4e", 0, 0.5875, 0.25], ["O", "8f", 0.2376, 0.1698, 0.9374]], "relaxed_in": "r²SCAN+rVV10", "starting_structure": "a guess, made by putting other elements into another crystal's structure, with its cell estimated from like compounds, by learned potentials and a fit to DFT's volumes"}, "ground_state": {"method": "r²SCAN+rVV10", "program": "our DFT code", "energy_above_hull_meV_per_atom": 23, "magnetic_order": "none"}, "notes_on_the_results": {"notes": ["The highest energy at which Rb 4p holds most of the states is −10.86 eV, and the next band begins 2.35 eV above that.", "The rest of the states lies in shells that aren't named, such as most elements' outer s, or in no orbital, as between the atoms. At the conduction-band bottom it is so large that the named shells are a poor description. Most metals' empty p shells aren't projected on, so their neighbours' counts and shares take in part of that weight."]}, "run_times": {"this_property": ["Our DFT code, r²SCAN+rVV10 single point with density of states (8 atoms, 100 k-points, 968-point k-mesh for the density of states): 16 s on 16 vCPUs (Intel Xeon)."]}}